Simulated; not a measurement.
{"reaction": "Cu(acac) + CH3OH → CuH(CH3O)(acac)", "what": "Oxidative addition in the gas: the metal inserts into the O–H bond of CH3OH.", "abbreviations": {"acac": "acetylacetonate, C5H7O2"}, "about": "One reaction of two uncharged molecules in the gas. The first is a precursor for atomic layer or chemical vapour deposition, a fragment of one or the product of its earlier exchanges, and the other a co-reactant, etchant, by-product or radical that it may meet. Such reactions run where doses overlap, and are only analogues of those on a surface. The reaction was listed by rule, so the same pair may react faster in another way, and its molecules may never have been made. Each is taken as a monomer, though some, such as BH3 and many of Al's, dimerise. Formulas show which atoms are joined, and no multiple bonds.", "method": {"program": "PySCF 2.15.1, in Gaussian basis sets with density fitting. Elements beyond Kr have scalar-relativistic core potentials, and lighter ones no relativity.", "search": "The learned potential OrbMol-v2 searched each molecule's shapes, conformers and spins. It sought the path from random guesses with the bonds half made, and by drawing the free molecules together, and followed each saddle down on both sides. Isomers of one complex are taken to interconvert freely.", "structures": "The lowest few forms of each molecule and the lowest path's saddles were relaxed in ωB97X-D3(BJ), in def2-TZVP with def2-SVP on C and H. So were that path's intermediates, and the reactants' complex and the deepest one where the potential binds them by over 34 kJ/mol, in one whole spin. That functional also gave the harmonic vibrations (by finite differences), the dipoles, the Mayer bond orders and the Hirshfeld charges, whose free atoms are spherical, spin-restricted Hartree–Fock ones.", "energies": "Single points on those structures in def2-TZVPD, with no counterpoise correction. ωB97M-V is the main method, and each molecule has the spin that is lowest in it. Open shells are unrestricted, and so is a singlet saddle, pair's complex or molecule with a partly filled d shell, where ωB97X-D3(BJ) finds that lower. Those states were tested for stability only in that functional, from which the others start. The d⁰ molecules of Cr, Ru and Os were tested too, unless a doubt says otherwise, but are taken as open shells only where all four functionals prefer that by 8 kJ/mol or more, since exact exchange favours it. Other singlet molecules are restricted and untested. r²SCAN has no exact exchange, and usually puts barriers too low. Spin–orbit coupling is left out, but for the levels of free O, OH and halogen atoms, which are from separate first-order PBE0 runs in our DFT code.", "thermal_terms": "Ideal gases at 1 bar, of rigid rotors with unscaled harmonic vibrations, each in one conformer. The entropy of modes under about 100 cm⁻¹ is damped by Grimme's formula. All the methods share these terms.", "rates": "Transition-state theory from the free reactants over each saddle, with Eckart's tunnelling. That is in series with their meeting, as hard spheres 5 Å across, and with the products' parting, by detailed balance with such a meeting (or for a single product, with its falling apart at kT/h). They're forward rates, in the limit of high pressure, with any complex in a steady state. An error of 10 kJ/mol changes one eightfold at 300 °C. The shared entropies' error can be tenfold too, and isn't in the spread."}, "known_errors": ["Against measurements on small molecules, ωB97M-V missed three of our five marks. Its reaction enthalpies are off by 7 kJ/mol on average (8%) in 27 cases with no transition metal, which passed, and by 20 (24%) in 14 with one, which missed. Its 16 rates of abstraction are off threefold on average, which passed. Its 12 other rates are off twentyfold, and their changes between like cases by 106%, which missed. The worst are its only two of transition metals: Ti(NMe2)4 with NH3 is ten million times too slow, for no known reason, and Fe(CO)4 with H2, which changes spin, 20,000 times too fast. Its 20 activation energies are off by 7 kJ/mol (42%), which missed. In that order CCSD(T), which lacks that Ti case, is off by 6%, 16%, elevenfold, eightfold and 21%. Four more cases have no calculated rate. Nearly all the rates are of silanes and germanes, and none is of Mo, W, Ru, Rh or Ir, nor of an exchange between centres, a silylation, an addition to an oxo or a transfer of O.", "In 47 random cases with a rate, most of them small, a separate search from other random starts gave one over ten times higher in 1 (2%), by 300,000 times, and over ten times lower in 2.", "DFT refines only the potential's lowest saddle for a stage, unless that fails. "], "molecules": {"Cu(acac)": {"spin": "singlet", "charges_e": ["Cu +0.41"], "dipole_D": 0.51, "symmetry_number": 2}, "CH3OH": {"spin": "singlet", "reacting_bonds": ["O–H 0.96 Å, order 0.98"], "charges_e": ["O -0.26"], "dipole_D": 1.78, "symmetry_number": 1}, "CuH(CH3O)(acac)": {"spin": "singlet", "reacting_bonds": ["Cu–O 1.76 Å, order 0.95", "Cu–H 1.41 Å, order 0.81"], "charges_e": ["Cu +0.59"], "dipole_D": 2.84, "symmetry_number": 1}}, "the_parted_bond_in_the_product": "O–H 2.09 Å, order 0.08", "reaction_enthalpy_at_298_K_kJ_mol": {"ωB97M-V": 111.7, "PW6B95-D3(BJ)": 105.4, "PBE0-D3(BJ)": 93.8, "r²SCAN-D4": 19.6, "range": "92.1 kJ/mol, 111% of their mean size", "signs": "agree"}, "of_which_zero_point_kJ_mol": -1.8, "reaction_entropy_at_298_K_J_mol_K": -165.7, "ωB97M-V_reaction_free_energy_at_1_bar_kJ_mol": {"100 °C": 174.1, "200 °C": 191.2, "300 °C": 208.2, "400 °C": 225.1}, "paths": [{"whole_spin": "singlet", "tries": 160, "path": "The lowest found. A lower one may exist.", "stages": [{"saddle_between": "the reactants' complex and the product, by descents in DFT", "imaginary_mode_cm-1": "52i", "enthalpy_over_the_free_reactants_at_298_K_kJ_mol": {"ωB97M-V": 110.7, "PW6B95-D3(BJ)": 104.9, "PBE0-D3(BJ)": 93.2, "r²SCAN-D4": 21.4, "range": "89.3 kJ/mol, 108% of their mean size", "signs": "agree"}, "of_which_zero_point_kJ_mol": -4.1, "entropy_at_298_K_J_mol_K": -170.9, "parting": ["O–H 1.94 Å, order 0.11"], "forming": ["Cu–O 1.78 Å, order 0.92", "Cu–H 1.41 Å, order 0.77"], "charge_on_the_first_reactants_atoms_e": 0.28, "structure_Å": "Cu 0.00 0.00 0.00; C 3.33 1.67 -2.00; H 4.12 1.16 -1.43; H 3.61 1.71 -3.06; H 3.25 2.69 -1.60; C 2.02 0.95 -1.77; O 1.63 0.88 -0.57; C 1.32 0.41 -2.88; H 1.76 0.54 -3.87; C 0.11 -0.27 -2.78; C -0.55 -0.80 -4.03; H -1.56 -0.36 -4.12; H -0.68 -1.89 -3.93; H 0.02 -0.59 -4.94; O -0.55 -0.51 -1.70; C -0.63 1.09 2.47; H -1.59 0.62 2.74; H -0.85 2.03 1.93; H -0.10 1.36 3.40; O 0.22 0.23 1.75; H -1.13 -0.58 0.62"}], "lowest_complexes_found": [{"what": "the reactants' complex", "enthalpy_over_the_free_reactants_at_298_K_kJ_mol": {"ωB97M-V": -70.9, "PW6B95-D3(BJ)": -68.6, "PBE0-D3(BJ)": -70.2, "r²SCAN-D4": -82.5, "range": "13.9 kJ/mol, 19% of their mean size", "signs": "agree"}, "entropy_at_298_K_J_mol_K": -141.5, "parting": ["O–H 0.97 Å, order 0.93"], "forming": ["Cu–O 2.01 Å, order 0.36", "Cu–H 2.29 Å, order 0.00"], "charge_on_the_first_reactants_atoms_e": -0.14}]}], "rates": {"°C": [100, 200, 300, 400], "log10_rate_constant_cm3_per_molecule_and_s": {"ωB97M-V": [-31.1, -27.7, -25.4, -23.8], "PW6B95-D3(BJ)": [-30.3, -27.0, -24.8, -23.3], "PBE0-D3(BJ)": [-28.6, -25.7, -23.8, -22.4], "r²SCAN-D4": [-18.5, -17.7, -17.2, -16.8], "range": [12.6, 10.0, 8.2, 7.0]}, "ωB97M-V_log10_chance_per_collision": [-21.8, -18.4, -16.1, -14.5], "ωB97M-V_limited_at_300_°C_by": "a saddle", "ωB97M-V_tunnelling_factor_at_the_highest_saddle": [1.0, 1.0, 1.0, 1.0]}, "doubts": ["A single product has to lose its energy in collisions, so at a reactor's low pressure the rate can be far lower, or the product may fall apart in another way.", "Some of these results are doubtful; see the notes after them."], "notes_on_the_results": {"doubts": ["In ωB97X-D3(BJ) CuH(CH3O)(acac) has a singlet form at least 193 kJ/mol lower, in which a new O–H bond has formed and a ligand has left the Cu, so it may not last."]}, "run_times": ["search over shapes, conformers and spins, with the learned potential OrbMol-v2, 3 runs (6 to 21 atoms): 12 to 151 s each on 4 vCPUs (AMD EPYC, Intel Xeon).", "ωB97X-D3(BJ) relaxations and vibrations, and single points in four functionals, in PySCF, 2 runs (15 to 21 atoms): 733 to 3,599 s each on 8 vCPUs (AMD EPYC).", "ωB97X-D3(BJ) relaxations and vibrations, and single points in four functionals, in PySCF (6 atoms): 31 s on 4 vCPUs (AMD EPYC).", "search for a reaction's path, with the learned potential OrbMol-v2, 2 runs (21 atoms): 572 to 628 s each on 16 vCPUs (AMD EPYC, Intel Xeon).", "ωB97X-D3(BJ) saddle search and vibrations, and single points in four functionals, in PySCF (21 atoms): 4,561 s on 8 vCPUs (Intel Xeon).", "ωB97X-D3(BJ) relaxation of a complex, its vibrations, and single points in four functionals, in PySCF (21 atoms): 2,103 s on 8 vCPUs (AMD EPYC)."]}